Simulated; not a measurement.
{"series": "Adsorption of substituted benzenes on β-Si₃N₄(0001) with 6.0 F and 6.0 NH per nm²", "what_changes": "the substituent", "about": "These values are gathered from the members' own records, and the series may have further members that aren't given here. A pair of members is compared in the methods that have both. The methods disagree on it if two put it in opposite orders, each by more than any stated margin, and it's otherwise too close to tell if one is within that margin. Signs are counted likewise. A percentage is null where the mean size is within the margin. Agreement between methods doesn't show that they're right.", "quantities": [{"quantity": "adsorption energy, in eV", "methods_and_checks": ["Plane-wave PAW DFT, with one adsorbate in a periodic slab's cell. A learned potential proposed the poses, r²SCAN+rVV10 relaxed the best, and the other functionals took its lowest structure, which they relaxed again on metals and left as it was elsewhere, so another form may be lower in them. Each value is for the lowest structure found in which the adsorbate stays whole, counted from the clean slab and the free adsorbate, and is negative for binding. A member that reacted in every start, or in effect in its lowest structure, is missing. Reactions weren't searched for and no barrier was calculated, so a member with no remark on a lower product may be only metastable too. Members can also differ in their cell, as each one's coverage shows, and unlike surfaces in their slab's thickness and in how fully they're ended."], "members": [{"member": "C6H6", "note": "0.7 per nm²; no bond to the surface; its class is unchecked against measurements", "r²SCAN+rVV10": -0.42, "rev-vdW-DF2": -0.36, "RPBE-D3": -0.41, "HSE06-D3": -0.47, "ωB97M-V": -0.45}, {"member": "aniline", "note": "0.7 per nm²; hydrogen-bonded; its class is unchecked against measurements", "r²SCAN+rVV10": -0.66, "rev-vdW-DF2": -0.58, "RPBE-D3": -0.6, "HSE06-D3": -0.7, "ωB97M-V": -0.69}, {"member": "PhSH", "note": "0.7 per nm²; hydrogen-bonded; its class is unchecked against measurements", "r²SCAN+rVV10": -0.55, "rev-vdW-DF2": -0.48, "RPBE-D3": -0.51, "HSE06-D3": -0.63, "ωB97M-V": -0.58}, {"member": "benzaldehyde", "note": "0.7 per nm²; hydrogen-bonded; its class is unchecked against measurements", "r²SCAN+rVV10": -0.62, "rev-vdW-DF2": -0.53, "RPBE-D3": -0.55, "HSE06-D3": -0.61, "ωB97M-V": -0.63}], "agreement": {"margin": 0.05, "all methods": {"on_each_member's_sign": {"agree": 4, "disagree": 0}, "on_each_pair's_order": {"agree": 4, "disagree": 0, "too_close_to_tell": 2}}, "rev-vdW-DF2 against r²SCAN+rVV10": {"on_each_member's_sign": {"agree": 4, "disagree": 0}, "on_each_pair's_order": {"agree": 4, "disagree": 0, "too_close_to_tell": 2}, "mean_difference": 0.075, "mean_absolute_difference_as_percent_of_the_mean_size": 13.3, "mean_absolute_difference_in_changes_between_members_as_percent_of_their_mean_size": 12.7}, "RPBE-D3 against r²SCAN+rVV10": {"on_each_member's_sign": {"agree": 4, "disagree": 0}, "on_each_pair's_order": {"agree": 4, "disagree": 0, "too_close_to_tell": 2}, "mean_difference": 0.045, "mean_absolute_difference_as_percent_of_the_mean_size": 8.0, "mean_absolute_difference_in_changes_between_members_as_percent_of_their_mean_size": 25.3}, "HSE06-D3 against r²SCAN+rVV10": {"on_each_member's_sign": {"agree": 4, "disagree": 0}, "on_each_pair's_order": {"agree": 4, "disagree": 0, "too_close_to_tell": 2}, "mean_difference": -0.04, "mean_absolute_difference_as_percent_of_the_mean_size": 8.0, "mean_absolute_difference_in_changes_between_members_as_percent_of_their_mean_size": 35.4}, "ωB97M-V against r²SCAN+rVV10": {"on_each_member's_sign": {"agree": 4, "disagree": 0}, "on_each_pair's_order": {"agree": 4, "disagree": 0, "too_close_to_tell": 2}, "mean_difference": -0.025, "mean_absolute_difference_as_percent_of_the_mean_size": 4.4, "mean_absolute_difference_in_changes_between_members_as_percent_of_their_mean_size": 7.6}}}]}